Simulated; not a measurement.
{"formula": "FrHg3F9", "space_group": "P6/mmm", "property": "Bader charges", "method": {"name": "r²SCAN, with Bader's analysis of the density", "program": "our DFT code", "known_error": "In our tests on over 100 crystals, our DFT code's and VASP's mean charges of an element differed by 0.01 e in the median, and by about 0.3 e at most, in perchlorates, where our DFT code's match a calculation with all the electrons."}, "notes": ["A Bader charge is not an oxidation state: in a salt it's usually smaller, and in an alloy it also counts how the atoms share the space.", "Our own script averages the atoms' charges, and gives any maximum of the density on a bond between two like atoms of a non-metal or metalloid to those atoms.", "Electrons between the atoms, as in an electride, count as an atom's unless the density has a maximum there.", "The values leave out spin–orbit coupling.", "The remaining notes are on the crystal's structure and ground state.", "Nearly all the compounds of Fr from which the hull is built are copies of like elements' compounds, so a missing competing phase is likelier than usual."], "caution": "The crystal's structure or ground state is in some doubt; see the notes after the results.", "structure": {"cell": {"a": 8.227, "c": 4.306}, "sites": [["Fr", "1a", 0, 0, 0], ["Hg", "3g", 0.5, 0, 0.5], ["F", "3f", 0.5, 0, 0], ["F", "6m", 0.1966, 0.3932, 0.5]], "relaxed_in": "r²SCAN", "starting_structure": "a guess, made by putting other elements into another crystal's structure, with its cell estimated from like compounds, by learned potentials and a fit to DFT's volumes"}, "values": {"mean_charges_e": {"Fr": 0.96, "Hg": 1.56, "F": -0.63}, "mean_basin_volumes_Å3": {"Fr": 45.1, "Hg": 16.5, "F": 16.6}}, "ground_state": {"method": "r²SCAN", "program": "our DFT code", "energy_above_hull_meV_per_atom": 27, "magnetic_order": "none"}, "notes_on_the_results": {"notes": ["The basins leave out 3% of the cell, where the density is under 0.001 electrons per bohr³.", "The remaining notes are on the crystal's structure and ground state.", "By the formula's charges, there are holes on its Hg or its anions, which r²SCAN may spread too far. So the real crystal may have moments or a gap, as most other salts with such holes do in our calculations."]}, "run_times": {"this_property": ["Our DFT code, r²SCAN single point with Bader charges (13 atoms, 432 k-points): 62 s on 4 vCPUs (Intel Xeon)."]}}